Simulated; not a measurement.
{"series": "Adsorption of SiH3(NSi2H6) on hydroxylated HfO₂", "what_changes": "its form and face", "about": "These values are gathered from the members' own records, and the series may have further members that aren't given here. A pair of members is compared in the methods that have both. The methods disagree on it if two put it in opposite orders, each by more than any stated margin, and it's otherwise too close to tell if one is within that margin. Signs are counted likewise. A percentage is null where the mean size is within the margin. Agreement between methods doesn't show that they're right.", "quantities": [{"quantity": "adsorption energy, in eV", "methods_and_checks": ["Plane-wave PAW DFT, with one adsorbate in a periodic slab's cell. A learned potential proposed the poses, r²SCAN+rVV10 relaxed the best, and the other functionals took its lowest structure, which they relaxed again on metals and left as it was elsewhere, so another form may be lower in them. Each value is for the lowest structure found in which the adsorbate stays whole, counted from the clean slab and the free adsorbate, and is negative for binding. A member that reacted in every start, or in effect in its lowest structure, is missing. Reactions weren't searched for and no barrier was calculated, so a member with no remark on a lower product may be only metastable too. Members can also differ in their cell, as each one's coverage shows, and unlike surfaces in their slab's thickness and in how fully they're ended."], "members": [{"member": "hydroxylated monoclinic HfO₂(-111), with 2.3 terminal OH and 2.3 bridging OH per nm²", "note": "0.8 per nm²; N bonded to the surface's Hf at 2.43 Å; its class is unchecked against measurements", "r²SCAN+rVV10": -1.36, "rev-vdW-DF2": -0.93, "RPBE-D3": -0.82, "HSE06-D3": -1.69, "ωB97M-V": -1.48}, {"member": "hydroxylated monoclinic HfO₂(001), with 7.6 bridging OH per nm²", "note": "0.9 per nm²; H bonded to the surface's Hf at 1.97 Å; its class is unchecked against measurements", "r²SCAN+rVV10": -1.01, "rev-vdW-DF2": -0.68, "RPBE-D3": -0.55, "HSE06-D3": -1.28, "ωB97M-V": -1.03}, {"member": "amorphous HfO₂ with 6.7 OH per nm²", "note": "0.8 per nm²; H partly bonded to the surface's Hf at 2.44 Å, reaching below the outermost atoms; its class is unchecked against measurements", "r²SCAN+rVV10": -0.83, "rev-vdW-DF2": -0.69, "RPBE-D3": -0.84, "HSE06-D3": -1.11, "ωB97M-V": -0.95}], "agreement": {"margin": 0.05, "all methods": {"on_each_member's_sign": {"agree": 3, "disagree": 0}, "on_each_pair's_order": {"agree": 1, "disagree": 1, "too_close_to_tell": 1}}, "rev-vdW-DF2 against r²SCAN+rVV10": {"on_each_member's_sign": {"agree": 3, "disagree": 0}, "on_each_pair's_order": {"agree": 2, "disagree": 0, "too_close_to_tell": 1}, "mean_difference": 0.3, "mean_absolute_difference_as_percent_of_the_mean_size": 28.1, "mean_absolute_difference_in_changes_between_members_as_percent_of_their_mean_size": 54.7}, "RPBE-D3 against r²SCAN+rVV10": {"on_each_member's_sign": {"agree": 3, "disagree": 0}, "on_each_pair's_order": {"agree": 1, "disagree": 1, "too_close_to_tell": 1}, "mean_difference": 0.33, "mean_absolute_difference_as_percent_of_the_mean_size": 31.6, "mean_absolute_difference_in_changes_between_members_as_percent_of_their_mean_size": 103.8}, "HSE06-D3 against r²SCAN+rVV10": {"on_each_member's_sign": {"agree": 3, "disagree": 0}, "on_each_pair's_order": {"agree": 3, "disagree": 0}, "mean_difference": -0.293, "mean_absolute_difference_as_percent_of_the_mean_size": 27.5, "mean_absolute_difference_in_changes_between_members_as_percent_of_their_mean_size": 11.3}, "ωB97M-V against r²SCAN+rVV10": {"on_each_member's_sign": {"agree": 3, "disagree": 0}, "on_each_pair's_order": {"agree": 3, "disagree": 0}, "mean_difference": -0.0867, "mean_absolute_difference_as_percent_of_the_mean_size": 8.1, "mean_absolute_difference_in_changes_between_members_as_percent_of_their_mean_size": 18.9}}}]}